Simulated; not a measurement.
{"subject": "Segregation of Pd to the Σ5 (001) twist boundary of Cu (fcc)", "series": ["Guests at the Σ5 (001) twist boundary of Cu (fcc), in which the guest changes", "Pd at the grain boundaries of Cu (fcc), in which the boundary changes", "Pd at the Σ5 (001) twist boundary of fcc metals, in which the host changes"], "method": "Plane-wave PAW r²SCAN, at a cutoff of 450 eV, with no spin–orbit coupling, zero-point energy or entropy. The periodic cell has 150 sites and one guest for every 0.64 nm² of the boundary, 8.0 Å from its images. Its size is fixed, and its second boundary, whose atoms are held, is 14.6 Å away. The learned potential PET-MAD proposed forms at the boundary from 35 starts. r²SCAN relaxed 7 of those forms, mostly the likeliest to be lowest. The perfect crystal, in a cell of 108 sites, was searched likewise. The starts had the guest both on sites and in holes, and an atom that it replaces goes to the perfect crystal. The boundary has more symmetry than the whole cell, so some of the forms that were relaxed may be near copies. Only the lowest of any that match is listed. A guest beside a vacancy wasn't tried, and a large one may lie lower there. Relaxations ran to 0.015 eV/Å, looser than the program's default, on 6 k-points with a Gaussian smearing of 0.25 eV. Each energy is a single point on 33 k-points, at a smearing of 0.15 eV, with a search for lower electronic states, extrapolated to no smearing. In those the program solves a few k-points and interpolates to the rest, which isn't its default, and the search's trials take a coarser mesh. The other cells' meshes are about as dense. The other methods are such single points on r²SCAN's lowest structures, scaled to their own volume of Cu: PBEsol (360 eV, lengths × 0.9964) and RPBE (360 eV, lengths × 1.0269). Neighbours are an element's atoms up to 1.25 times as far as its nearest. A segregation energy is a form's energy less that of the guest's lowest form in the perfect crystal, so a negative one means that the boundary binds it. Whether the guest would dissolve or precipitate isn't tested.", "known_errors": "In our tests on 14 cases in metals, twice the area moved the lowest segregation energy by 0.04 eV on average (6% of the mean size, and at most 0.20 eV), and the change in the work of separation by 0.05 eV on average (5% of the mean size, and at most 0.39 eV). Harder searches on other potentials found a form over 0.05 eV lower, in the bulk or at the boundary, in none of 40 random cases, and on the faces in 1 of 40.", "lab_check": "This sort missed its lab check, of segregation energies in metals. Differences between guests' enthalpies in one metal were off by 0.43 eV, or 139% of their measured size. The median of three of our higher-energy boundaries stood for a polycrystal. Ours is the lowest site's energy at 0 K, while a measurement is made hot, and averages over many sites.", "clean_boundary": {"method": "r²SCAN", "crystal": "fcc", "sigma": 5, "disorientation_deg": 36.87, "energy_J_m2": 0.824, "excess_volume_A": 0.3, "work_of_separation_J_m2": 2.66, "roomiest_hole_radius_A": 1.87, "roomiest_hole_radius_in_the_bulk_A": 1.79, "repeat_in_coincidence_cells": 1, "found_by": "A search of 11,328 trials on interatomic potentials, ranked by the learned PET-MAD, varied the grains' slide, the boundary's number of atoms and its repeat, at the crystal's composition. r²SCAN relaxed the lowest candidates, and this is the lowest of those that ended soundly, or the simplest that ties with it. Another form lies within 3% of its energy."}, "in_the_perfect_crystal": [{"form": "in place of Cu", "r²SCAN": {"site_without_the_guest": {"neighbours": "12 Cu at a mean 2.53 Å", "Voronoi_volume_A3": 11.4}, "guest_to_neighbours_A": {"Cu": [2.57, 2.57, 2.57, 2.57, 2.57, 2.57, 2.57, 2.57, 2.57, 2.57, 2.57, 2.57]}, "guest_Voronoi_volume_A3": 12.0, "largest_move_of_the_host_A": 0.04, "guest_Bader_charge_e": -0.41}}], "at_the_boundary": [{"form": "in place of Cu, 0.9 Å from the plane (the roomiest site)", "r²SCAN": {"site_without_the_guest": {"neighbours": "12 Cu at a mean 2.61 Å", "Voronoi_volume_A3": 13.0}, "guest_to_neighbours_A": {"Cu": [2.64, 2.64, 2.64, 2.64, 2.64, 2.65, 2.65, 2.65, 2.67, 2.67, 2.67, 2.67]}, "guest_Voronoi_volume_A3": 13.5, "largest_move_of_the_host_A": 0.06, "guest_Bader_charge_e": -0.36, "segregation_energy_eV": -0.31}}, {"form": "in place of Cu, 1.1 Å from the plane", "r²SCAN": {"site_without_the_guest": {"neighbours": "10 Cu at a mean 2.51 Å", "Voronoi_volume_A3": 12.2}, "guest_to_neighbours_A": {"Cu": [2.42, 2.55, 2.55, 2.57, 2.59, 2.6, 2.61, 2.62, 2.63, 2.69, 2.98]}, "guest_Voronoi_volume_A3": 13.2, "largest_move_of_the_host_A": 0.16, "guest_Bader_charge_e": -0.37, "segregation_energy_eV": -0.09}}, {"form": "in place of Cu, 2.9 Å from the plane (the tightest site)", "r²SCAN": {"site_without_the_guest": {"neighbours": "12 Cu at a mean 2.52 Å", "Voronoi_volume_A3": 11.3}, "guest_to_neighbours_A": {"Cu": [2.55, 2.56, 2.56, 2.56, 2.56, 2.57, 2.57, 2.57, 2.59, 2.59, 2.59, 2.6]}, "guest_Voronoi_volume_A3": 12.0, "largest_move_of_the_host_A": 0.1, "guest_Bader_charge_e": -0.41, "segregation_energy_eV": 0.05}}], "lowest_form": {"segregation_energy_eV": {"r²SCAN": -0.31, "PBEsol": -0.3, "RPBE": -0.23}, "agreement": "The methods agree on the sign. In r²SCAN, PBEsol and RPBE the boundary binds the guest. They span 0.08 eV, or 26% of the largest."}, "cohesion": {"method": "The cell is parted at the weakest cut that was found for the clean boundary (others may be as weak) by 13 Å of vacuum, with a dipole correction, and relaxed. The change in the work of separation is the guest's energy on the faces less that in its lowest form at the boundary (Rice and Wang's measure), so a positive one strengthens it and a negative one embrittles it. This is ideal brittle parting, with no plasticity, and it matters only as far as the guest gathers there. r²SCAN relaxed 2 of the potential's forms on the faces.", "lab_check": "This sort passed its lab check, of the sign of a guest's effect on cohesion in metals. Most of those measurements are loose, and the size of the change is unchecked.", "with_the_guest_in_its_lowest_form_on_or_just_under_either_face": {"form": "in place of Cu, 0.2 Å beyond the outermost plane of a face", "r²SCAN": {"site_without_the_guest": {"neighbours": "8 Cu at a mean 2.51 Å"}, "guest_to_neighbours_A": {"Cu": [2.59, 2.59, 2.59, 2.59, 2.59, 2.59, 2.59, 2.59]}, "largest_move_of_the_host_A": 0.08, "guest_Bader_charge_e": -0.36, "change_in_work_function_eV": 0.06, "segregation_energy_eV": -0.12}, "change_in_work_of_separation_eV_per_guest": {"r²SCAN": 0.18, "PBEsol": 0.23, "RPBE": 0.16}, "at_this_coverage": {"r²SCAN": {"J_m2": 0.05, "percent_of_the_clean_work": 1.7}}, "agreement": "The methods agree on the sign. In r²SCAN, PBEsol and RPBE it raises the work of separation of the boundary. They span 0.07 eV, or 30% of the largest."}, "with_the_guest_left_where_that_cut_finds_it": "the same form"}, "structure": {"about": "The lowest form at the boundary, relaxed in r²SCAN, in Å, from the guest outwards. The boundary is normal to z.", "cell": [[5.654, 5.654, 0.0], [-5.654, 5.654, 0.0], [-2.822, -0.526, 27.417]], "atoms": "Pd 0.00 0.00 0.00; Cu 0.52 -1.69 1.96; Cu -1.70 -0.50 1.95; Cu -1.17 2.36 -0.23; Cu 2.36 1.17 -0.22; Cu 1.70 0.52 1.96; Cu -0.51 1.71 1.95; Cu -2.36 -1.17 -0.22; Cu 1.17 -2.37 -0.22; Cu -1.69 0.55 -1.99; Cu 0.56 1.68 -1.99; Cu 1.69 -0.56 -1.99; Cu -0.56 -1.69 -1.99; Cu 1.13 3.31 -0.23; Cu -3.32 1.13 -0.23; Cu 3.32 -1.14 -0.23; Cu -1.14 -3.32 -0.23; Cu 0.00 0.01 3.72; Cu 0.00 0.00 -3.79; Cu -2.83 -2.82 1.72; Cu -2.83 2.83 1.72; Cu -0.51 -3.97 1.94; Cu 3.98 -0.50 1.93; Cu -3.98 0.52 1.94; Cu -1.16 -2.26 3.67; Cu 0.51 4.00 1.94; Cu 2.28 -1.15 3.68; Cu -2.27 1.17 3.67; Cu -0.56 3.98 -1.97; Cu 1.16 2.29 3.68; Cu 2.82 2.82 -2.03; Cu 3.99 0.56 -1.97; Cu -3.99 -0.57 -1.97; Cu 2.82 -2.83 -2.04; Cu 0.56 -3.99 -1.97; Cu -1.13 2.26 -3.78; Cu 2.26 1.12 -3.78; Cu -2.26 -1.13 -3.78; Cu 1.12 -2.27 -3.78; Cu 1.15 -3.38 3.68; Cu -3.39 -1.14 3.68; Cu 3.39 1.16 3.68; Cu -1.15 3.40 3.68; Cu 1.12 3.39 -3.78; Cu -3.39 1.12 -3.78; Cu 3.39 -1.13 -3.78; Cu -1.12 -3.40 -3.78; Cu 5.65 0.00 -0.01; Cu 0.57 -1.69 5.47; Cu -1.70 -0.55 5.47; Cu 1.71 0.58 5.47; Cu -0.56 1.71 5.47; Cu 0.57 1.69 -5.57; Cu -1.70 0.56 -5.57; Cu 1.70 -0.57 -5.57; Cu -0.57 -1.70 -5.57; Cu -0.56 -3.94 5.48; Cu -3.95 0.58 5.48; Cu 3.95 -0.55 5.48; Cu -5.65 0.01 3.74; Cu -2.82 -2.82 5.48; Cu 0.57 3.96 5.47; Cu -2.82 2.84 5.48; Cu 5.65 0.00 -3.79; Cu 2.83 2.82 -5.57; Cu 2.83 -2.83 -5.57; Cu -0.57 3.95 -5.58; Cu 3.96 0.56 -5.58; Cu -3.96 -0.57 -5.58; Cu 0.57 -3.96 -5.57; Cu 0.00 0.01 7.25; Cu 0.00 -0.01 -7.36; Cu -1.13 -2.25 7.26; Cu 2.26 -1.12 7.26; Cu 1.13 2.27 7.26; Cu -2.26 1.14 7.27; Cu -1.13 2.26 -7.36; Cu 2.26 1.12 -7.36; Cu 1.13 -2.27 -7.36; Cu -2.26 -1.14 -7.37; Cu 1.13 -3.38 7.26; Cu -3.39 -1.12 7.26; Cu -1.13 3.40 7.26; Cu 3.39 1.14 7.27; Cu 1.13 3.38 -7.36; Cu -3.39 1.12 -7.36; Cu -1.13 -3.40 -7.36; Cu 3.39 -1.14 -7.37; Cu -5.65 0.01 7.25; Cu 0.57 -1.68 9.03; Cu -1.69 -0.56 9.04; Cu 1.69 0.58 9.04; Cu -0.55 1.71 9.04; Cu 5.65 -0.01 -7.36; Cu 0.57 1.69 -9.14; Cu 1.69 -0.57 -9.15; Cu -1.69 0.57 -9.15; Cu -0.56 -1.70 -9.15; Cu -0.55 -3.95 9.04; Cu -2.82 -2.81 9.04; Cu 0.57 3.97 9.03; Cu 3.96 -0.56 9.04; Cu -3.96 0.58 9.04; Cu -2.82 2.85 9.04; Cu 0.57 -3.96 -9.14; Cu -0.56 3.95 -9.15; Cu 2.83 2.81 -9.15; Cu 3.96 0.57 -9.15; Cu -3.96 -0.57 -9.15; Cu 2.83 -2.84 -9.15; Cu 0.01 -0.01 10.84; Cu 0.01 0.02 -10.95; Cu -2.26 1.14 10.78; Cu -1.10 -2.24 10.84; Cu 2.24 -1.13 10.84; Cu 1.12 2.30 10.84; Cu -2.26 -1.14 -10.89; Cu 2.24 1.13 -10.95; Cu -1.10 2.24 -10.96; Cu 1.12 -2.29 -10.95; Cu 1.12 -3.36 10.84; Cu -1.10 3.41 10.84; Cu -3.41 -1.13 10.84; Cu 3.40 -1.14 -10.89; Cu 1.12 3.36 -10.95; Cu -3.42 1.13 -10.95; Cu -2.26 -4.51 10.78; Cu 4.55 2.24 -10.95; Cu -5.64 -0.01 10.84; Cu 5.67 0.02 -10.95; Cu -0.58 1.64 12.57; Cu 1.72 0.65 12.57; Cu -1.76 -0.53 12.57; Cu -0.58 -1.63 -12.69; Cu 1.72 -0.64 -12.69; Cu -1.76 0.54 -12.69; Cu 0.57 -1.68 12.79; Cu 0.57 1.68 -12.91; Cu 3.89 -0.53 12.57; Cu -2.76 2.82 12.57; Cu -2.76 -2.84 12.57; Cu -3.93 0.65 12.57; Cu -0.58 -4.01 12.57; Cu 3.89 0.54 -12.69; Cu 2.90 -2.82 -12.69; Cu 2.90 2.84 -12.69; Cu 0.57 -3.97 -12.91; Cu 1.72 5.01 -12.69; Cu 5.07 -1.64 -12.69; Cu -5.08 -1.68 12.79"}, "run_times": ["relaxations with the learned potential PET-MAD, which propose the guest's sites, 3 runs (108 to 150 atoms): 120 to 166 s each on 16 vCPUs (AMD EPYC, Intel Xeon).", "r²SCAN relaxation, 4 runs (108 to 109 atoms): 95 to 581 s each on 8 vCPUs (AMD EPYC, Intel Xeon).", "r²SCAN single point, with a search for lower electronic states, in the DFT code, 13 runs (108 to 150 atoms): 354 to 2,513 s each on 16 vCPUs (AMD EPYC, AMD EPYC 9755, Intel Xeon).", "PBEsol stresses of the perfect crystal, for its lattice, in the DFT code (1 atoms): 4 s on 16 vCPUs (AMD EPYC).", "PBEsol single point, with a search for lower electronic states, in the DFT code, 2 runs (108 atoms): 319 to 755 s each on 8 vCPUs (AMD EPYC, AMD EPYC 9755).", "RPBE stresses of the perfect crystal, for its lattice, in the DFT code (1 atoms): 5 s on 16 vCPUs (AMD EPYC).", "RPBE single point, with a search for lower electronic states, in the DFT code, 2 runs (108 atoms): 466 to 731 s each on 8 vCPUs (AMD EPYC, Intel Xeon).", "r²SCAN relaxation (150 atoms): 11 s on one H200.", "r²SCAN relaxation, 9 runs (150 atoms): 163 to 358 s each on 16 vCPUs (AMD EPYC, AMD EPYC 9755, Intel Xeon).", "PBEsol single point, with a search for lower electronic states, in the DFT code, 2 runs (150 atoms): 27 to 35 s each on one H100.", "PBEsol single point, with a search for lower electronic states, in the DFT code (150 atoms): 820 s on 16 vCPUs (AMD EPYC).", "RPBE single point, with a search for lower electronic states, in the DFT code, 2 runs (150 atoms): 27 to 33 s each on one H100.", "RPBE single point, with a search for lower electronic states, in the DFT code (150 atoms): 862 s on 16 vCPUs (AMD EPYC).", "r²SCAN relaxation, 3 runs (150 atoms): 14 to 17 s each on one H100.", "PBEsol single point, with a search for lower electronic states, in the DFT code (150 atoms): 29 s on one H200.", "RPBE single point, with a search for lower electronic states, in the DFT code (150 atoms): 31 s on one H200."]}